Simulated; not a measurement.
{"formula": "LaCuZnAs2", "space_group": "P3m1", "property": "effective masses", "method": {"name": "r²SCAN without spin–orbit coupling or phonons, as the bare bands' conductivity masses, averaged over each edge's carriers at 300 K", "program": "The DFT code and BoltzTraP2 26.3.1", "known_error": "In our tests against HSE06 with spin–orbit coupling, r²SCAN's mean masses were 8% off for the electrons of 12 semiconductors and 13% off for the holes of nine, which were mostly too light."}, "notes": ["A carrier's mass is the harmonic mean over directions.", "The distance to the next band is the least at one k-point, among the states within 0.1 eV of the edge.", "Spin–orbit coupling splits a degenerate valence top, and can make the holes' density-of-states mass lighter."], "caution": "The crystal's structure or ground state is in some doubt; see the notes after the results.", "values": {"electron_mass_mₑ": 0.36, "electron_masses_by_direction_mₑ": {"in the ab plane": 0.44, "along c": 0.26}, "electron_density_of_states_mass_mₑ": 1.0, "effective_density_of_conduction_states_at_300_K_per_cm3": 2.6e+19, "conduction_bottom_at": "L", "distance_to_the_next_conduction_band_eV": 1.31, "hole_mass_mₑ": 0.32, "hole_masses_by_direction_mₑ": {"in the ab plane": 0.26, "along c": 0.66}, "hole_density_of_states_mass_mₑ": 0.67, "effective_density_of_valence_states_at_300_K_per_cm3": 1.4e+19, "valence_top_at": "Γ", "distance_to_the_next_valence_band_eV": 0.0}, "structure": {"cell": {"a": 4.194, "c": 6.946}, "sites": [["La", "1a", 0, 0, 0], ["Cu", "1b", "1/3", "2/3", 0.3428], ["Zn", "1c", "2/3", "1/3", 0.6093], ["As", "1b", "1/3", "2/3", 0.7192], ["As", "1c", "2/3", "1/3", 0.2527]], "relaxed_in": "r²SCAN", "starting_structure": "a guess, made by putting other elements into another crystal's structure, and relaxing or resizing it with learned potentials"}, "ground_state": {"method": "r²SCAN", "program": "dft", "energy_above_hull_meV_per_atom": 2, "magnetic_order": "none"}, "notes_on_the_results": {"notes": ["Two bands meet at the valence top.", "The remaining notes are on the crystal's structure and ground state.", "In r²SCAN, a gap as narrow as this crystal's is often half the real one, or less."]}, "run_times": {"this_property": ["r²SCAN single point with band energies, 6 runs (5 atoms, 243 k-points): from 13 s (bands at 225 k-points) to 26 s (bands at 320 k-points) on 4 vCPUs (AMD EPYC), summing to 1.8 min.", "BoltzTraP2, band interpolation and Boltzmann transport (5 atoms, 4 bands, 631 irreducible k-points): 47 s on 4 vCPUs (AMD EPYC).", "Together these used 10 vCPU-minutes."]}}